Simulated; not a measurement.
{"material": "perovskite SrTiO₃ with 2 Nd for Sr and 2 Al for Ti in 8 formula units, with its cations in a quasi-random order, stress-free", "wanted": "its energy against competing phases", "series": ["perovskite SrTiO₃ with 2 M for Sr and 2 Al for Ti in 8 formula units, with its cations in a quasi-random order, stress-free: M changes", "perovskite SrTiO₃ with n times 1 Nd for Sr and 1 Al for Ti, with its cations in a quasi-random order, stress-free: the share changes", "perovskite ATiO₃ with 2 Nd for A and 2 Al for Ti in 8 formula units, with its cations in a quasi-random order, stress-free: A changes"], "method": "Plane-wave PAW DFT in VASP 6.6.1 (a patched build, r10), at 0 K and without spin, in a neutral periodic cell, Sr₆Nd₂Ti₆Al₂O₂₄. It has a cutoff of 600 eV, mostly the GW potentials, a correction for Pulay stress, and 8 k-points, moved a quarter of a step off Γ. The 4f shell of Nd is held in the core. Its cations' order is the one in that cell whose pair correlations are nearest to a random alloy's. The learned potential PET-MAD searched for distortions from 34 shaken starts, and PBEsol relaxed its lowest 2 minima and went on from the lowest. As the cell repeats, its added Nd and Al atoms form endless rows of sites under 4 Å apart. Each functional relaxed the atoms and the lattice itself, and went on downhill wherever a vibration at Γ was unstable, alone or with a strain, whose stiffness was taken from the learned potential. So only distortions with this cell's period were tried. Each other phase has its own search and relaxations, in a cell and on a k-mesh of its own. HSE06's energies are for the r²SCAN+rVV10 structures, as PBEsol's on a fine k-mesh plus the hybrid's change from it on a coarse one.", "definitions": "A formula unit is that of the undoped host, SrTiO₃, with its share of any added or missing atoms. Energies have no zero-point or thermal part, and no surfaces. A cell's framework is the bonds of the cations on Ti's sites, up to 1.3 times each one's mean length. The cell counts as its phase while it keeps most of the ideal framework's bonds, gains few others, and keeps roughly its shape, so it may be tilted, distorted, or rebuilt around a dopant. Coordinations are Hoppe's effective ones. Other compounds of these elements, which weren't tried, may lie lower.", "known_errors": ["These energies have no check against measurements for such oxides.", "In four cases, finer k-meshes moved these energies by up to 1.5 meV per formula unit (6% of that difference), and HSE06's by up to 4 meV (1% of that one).", "A doped cell is one arrangement, and not an average over them. So the arrangement, and the cell's shape, can decide the sign of a change, and of a trend with the share.", "The learned potential slightly favours polar forms. Of the first 135 cells that were searched again from another seed, two ended lower, by 1 and 4 meV per formula unit. "], "a_formula_unit_could_split_into": {"perovskite SrTiO₃": 0.75, "perovskite NdAlO₃": 0.25}, "its energy over the compounds into which it could split, in meV per formula unit": {"r²SCAN+rVV10": 67.3, "PBEsol": 54.3, "LDA": 48.7, "HSE06": 72.3, "methods_agree_on_the_sign": "yes"}, "each_phase_in_r²SCAN+rVV10": {"perovskite": {"space_group": "Cm", "a_b_c_A": [3.847, 3.863, 3.863], "volume_per_formula_unit_A3": 57.4, "mean_bond_A_and_coordination": {"Nd": [2.599, 10.3], "Sr": [2.697, 10.9], "Ti": [1.947, 6.0], "Al": [1.922, 6.0]}, "framework's_bonds": {"ideal": 48, "lost": 0, "new": 0}, "largest_shift_from_an_ideal_site_A": 0.42, "HSE06_gap_eV": 3.46}, "perovskite SrTiO₃": {"space_group": "Cc", "a_b_c_A": [3.899, 3.899, 3.894], "volume_per_formula_unit_A3": 59.2, "mean_bond_A_and_coordination": {"Sr": [2.743, 11.7], "Ti": [1.949, 5.9]}, "framework's_bonds": {"ideal": 24, "lost": 0, "new": 0}, "largest_shift_from_an_ideal_site_A": 0.13, "HSE06_gap_eV": 3.49}, "perovskite NdAlO₃": {"space_group": "R-3c", "a_b_c_A": [3.747, 3.747, 3.746], "volume_per_formula_unit_A3": 52.6, "mean_bond_A_and_coordination": {"Nd": [2.577, 10.2], "Al": [1.89, 6.0]}, "framework's_bonds": {"ideal": 24, "lost": 0, "new": 0}, "largest_shift_from_an_ideal_site_A": 0.25, "HSE06_gap_eV": 5.61}}, "run_times": ["a search with the learned potential PET-MAD, 3 runs (20 to 40 atoms): 71 to 317 s each on 16 vCPUs (AMD EPYC).", "PBEsol relaxation in VASP, 3 runs (40 atoms): 277 to 621 s each on 32 vCPUs (AMD EPYC).", "PBEsol forces on displaced atoms in VASP, 8 runs (40 atoms): 1,000 to 1,692 s each on 32 vCPUs (AMD EPYC, Intel Xeon).", "r²SCAN+rVV10 relaxation in VASP, 2 runs (40 atoms): 603 to 1,483 s each on 32 vCPUs (AMD EPYC, Intel Xeon).", "PBEsol permittivity and Born charges by perturbation theory in VASP, 2 runs (40 atoms): 1,865 to 2,543 s each on 32 vCPUs (AMD EPYC).", "r²SCAN+rVV10 forces on displaced atoms in VASP, 6 runs (40 atoms): 630 to 1,084 s each on 32 vCPUs (AMD EPYC, Intel Xeon).", "r²SCAN+rVV10 relaxation under constant forces in VASP, 4 runs (40 atoms): 925 to 1,410 s each on 32 vCPUs (AMD EPYC, Intel Xeon).", "r²SCAN+rVV10 levels on a fine mesh in VASP (40 atoms): 649 s on 32 vCPUs (AMD EPYC).", "PBEsol relaxation under constant forces in VASP, 2 runs (40 atoms): 352 to 724 s each on 32 vCPUs (AMD EPYC).", "PBEsol levels on a fine mesh in VASP, 2 runs (40 atoms): 498 to 627 s each on 32 vCPUs (AMD EPYC).", "LDA relaxation in VASP (40 atoms): 240 s on 32 vCPUs (Intel Xeon).", "LDA forces on displaced atoms in VASP, 2 runs (40 atoms): 360 to 713 s each on 32 vCPUs (AMD EPYC, Intel Xeon).", "LDA permittivity and Born charges by perturbation theory in VASP (40 atoms): 1,825 s on 32 vCPUs (AMD EPYC).", "LDA relaxation under constant forces in VASP (40 atoms): 411 s on 32 vCPUs (AMD EPYC).", "LDA levels on a fine mesh in VASP (40 atoms): 576 s on 32 vCPUs (AMD EPYC).", "HSE06 single point in VASP, 3 runs (20 to 40 atoms): 289 to 1,231 s each on 32 vCPUs (AMD EPYC).", "dielectric-dependent hybrid single point in VASP (40 atoms): 875 s on 32 vCPUs (AMD EPYC).", "PBEsol relaxation in VASP, 4 runs (20 atoms): 75 to 316 s each on 16 vCPUs (AMD EPYC).", "PBEsol forces on displaced atoms in VASP, 4 runs (20 atoms): 328 to 1,289 s each on 16 vCPUs (AMD EPYC).", "r²SCAN+rVV10 relaxation in VASP, 5 runs (20 atoms): 293 to 1,280 s each on 16 vCPUs (AMD EPYC).", "PBEsol permittivity and Born charges by perturbation theory in VASP, 2 runs (20 atoms): 369 to 1,308 s each on 16 vCPUs (AMD EPYC).", "r²SCAN+rVV10 forces on displaced atoms in VASP, 9 runs (20 atoms): 351 to 840 s each on 16 vCPUs (AMD EPYC).", "LDA relaxation in VASP, 3 runs (20 atoms): 202 to 856 s each on 16 vCPUs (AMD EPYC).", "LDA forces on displaced atoms in VASP, 5 runs (20 atoms): 135 to 369 s each on 16 vCPUs (AMD EPYC, Intel Xeon).", "PBEsol levels on a fine mesh in VASP, 2 runs (20 atoms): 79 to 176 s each on 16 vCPUs (AMD EPYC)."]}